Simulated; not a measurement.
{"film": "amorphous In–Ga–Zn oxide (In:Ga:Zn = 1:2:1)", "defect": "a doubly ionised oxygen vacancy", "series": "Oxygen vacancies in whole cells of amorphous In–Ga–Zn oxides, from film to film", "method": "Plane-wave PAW DFT in our DFT code, at the one k-point (¼, ¼, ¼) and at the film's own fixed lattice. r²SCAN found the structures, with the middle of a smooth cutoff at 330 eV in the searches and then at 540 eV. HSE06, DD-PBE0 and HISS are single points at those structures, at 510 eV. DD-PBE0 has 1/ε∞ = 0.287 of exact exchange, by the film's calculated ε∞, and HISS is a double range-separated hybrid. An even number of electrons was relaxed without spin, and then tested for a lower magnetic state in r²SCAN, but not in the hybrids. \"HSE06, relaxed\" has each structure converged again in HSE06. The search alone was at the k-point (½, ½, ½). A site is named by the metals about its O in the perfect film. A vacancy's site is the O's place that is left over when all O are matched to those by the least movement. The vacancy was relaxed at every O, and again with each near O halfway into it. Further starts came from a learned potential, which relaxed nine hard shakes at every O, and annealed the 16 lowest sites for 16 ps at up to 900 K. The neutral vacancy was relaxed at every O and about the lowest ionised forms, with metals drawn together, but had no anneal of its own, which may raise the level. A neutral form counts only if it keeps its electrons, though one that gives them to the conduction band may lie lower. A minimum or a hop wasn't kept if its atoms that move over 0.5 Å (16 or more, for a neutral form) form a chain across the cell, and so join their own images. A glass can relax for good when it's disturbed. So at low or limiting minima the defect was undone and the film relaxed, and any gain of over 0.05 eV was added back there, and at each minimum that is nearer to that film than to the first. That test can miss a gain, so a low site may still owe some of its depth to one. It can also find a gain that a form hadn't taken, which puts that form too high. A vacancy's O was put back in its own place and in other holes, 24 of them for the lowest sites. Hops between those minima were then tried in rounds, the likeliest to carry the flow first, by nudged elastic bands, and each saddle was converged and relaxed down both sides. It gets the lesser of their gains, and lies no lower than either. A converged elastic band also joins its own ends, at its top, and a low one that failed to was run longer, with twice the images. A band can step over a narrow saddle or a gain, or pass through a minimum or a hop that spans the cell, and so may join its ends too low. A minimum's chain across the cell was counted from the first film. But once the search had ended, up to two refused minima of charge +2 were tested further, if they lay over 0.05 eV under the lowest and had no chain as counted from a film that had relaxed for good. Each was kept if it stayed that low after more tests for a gain, and also after allowing for its change against plain vacancies in a cell four times as large. A gain that those tests found was also added back at any kept minimum that is nearer to its film than to every earlier one. The long-range barrier is the top of the lowest way that was found from a site to its own periodic image, over the cell's lowest site, without the zero-point energy. The diffusivity D is that of one defect in equilibrium on the whole periodic network, as the mean of three axes. The search aims at the lowest way in any direction, so D is often that of one channel, which repeats from cell to cell. Rates are from harmonic transition-state theory with quantum modes and no thermal expansion, times Skodje and Truhlar's tunnelling factor for a parabolic barrier. A prefactor is one saddle's rate divided by exp(−barrier/kT), so it includes the zero-point energy, which the barrier leaves out. Every method's rate has r²SCAN's prefactor, in which any other mode within 15 cm⁻¹ of zero counts as 15. The modes are the whole cell's, at the search's settings. A site's share of the time includes its vibrations' free energy, and a rate from the lowest site counts only for that site's share. Only the sites and saddles that matter most were converged at 540 eV, and have their own hybrids and modes. The rest keep the search's energies, moved as those moved on average, though a hybrid can reorder them by a few tenths of an eV. A linear fit of ours, of the hybrids' energies to interatomic distances, then picked any further minima of charge +2 that a hybrid might put under the lowest, and up to three of those were converged too. One was passed over if it lay in another relaxed film, or if its own or a neighbour's undoing showed a gain in r²SCAN, or by that fit one of over half its depth in a hybrid. No value is the fit's. It also picked saddles to converge, where their assumed heights made a hybrid's way across seem too low or too high. A step's free energy is never taken as lower than that of either end. Where unconverged minima more than halved D in that way, the weightiest were converged too. A missed hop would make D too low, and a missed deeper site too high. A real film also has rarer and deeper sites than one cell, and other defects that trap, so fewer defects should move more slowly there. A formation energy has the Fermi level at the same method's conduction edge, with the atoms at rest, counts O from ½O₂ and H from ½H₂, and has Kumagai and Oba's correction for a charge's images, as the mean over the cell's converged structures at that charge. The level is the Fermi level at which the lowest forms that were found at the two charges tie, wherever they lie in the cell. It's counted from that edge, so one in the gap is negative. D is the vacancy's, as the net flow of O that it carries, and not a tracer's. D at the edge is for the Fermi level at the conduction edge, if the ionised vacancy freely becomes the cell's lowest neutral one, which is assumed not to move. That one's hops would raise it, and a lower neutral form would lower it. It leaves out the charge +1, and the change in vibrations between those two. In, Ga and Zn count as bonded to O within 2.65, 2.35 and 2.5 Å, and to H within 2.45, 2.2 and 2.25. A bond to O is broken or made if it passes that by 0.15 Å on both sides.", "film's_making": "The film is modelled by 8 cubic, periodic and stoichiometric cells of 171 atoms, with no surface and no hydrogen of their own. A learned potential cooled each from a melt, at 10 K/ps from 1,900 to 700 K, at no pressure. r²SCAN relaxed the cells to zero pressure, though a cube keeps a shear stress of about 1 GPa, and aged them: it put a vacancy (neutral, and +2) or a proton at each O, or a hydride beside each metal atom, relaxed, undid that and relaxed again, and kept any form that was over 0.04 eV lower with no O–O or metal–metal bond. A wider search can still find lower ones. A sputtered or ALD film isn't made so, and its structure may differ.", "known_errors": "An ionised vacancy's change fills much of so small a cell, so one cell's figures are rough. In six cells of different compositions, r²SCAN's search went on with more starts at every O, about 65% more hops and a longer anneal at 1,000 K. That found a lower way across in three, by 0.10 to 0.32 eV, and moved the barrier by 0.13 eV (root mean square; 9%) and D at 300 °C by 0.9 of a decade. In 12 cells the lowest site and the two weightiest saddles were converged again in a cell eight times as large, in r²SCAN at the lower cutoff and with no new search. The heights of 19 saddles moved by 0.27 eV (root mean square; 19% of the mean barrier), and by up to 0.8, while 5 didn't converge. None of those cells was of lowered density. A minimum that is nearer to several relaxed films than to the first takes the greatest of their gains, which may be too much. At the search's own sites every method takes r²SCAN's gain, which the lowest has in about a third of the cells. Some of a site's depth in a hybrid may be a gain of the film's that r²SCAN lacks. The remaining tests were of single hops in such films. At the full cutoff and with opposite finite differences, 12 hops' r²SCAN prefactors moved by 0.08 of a decade (root mean square; 20%), but the harmonic approximation itself wasn't tested. At the same structures, 31 r²SCAN barriers differed in VASP by 0.05 eV (root mean square; 6%). Against the RPA at the same structures, 36 barriers of defects with H were on average 12% lower in r²SCAN, and 7 to 8% in HSE06 and DD-PBE0, while HISS's scattered by 12%. For 24 of bare vacancies, the root mean square difference was 5% in HSE06 and DD-PBE0, 10% in r²SCAN and 14% in HISS.", "lab_check": "We found no measured barrier or rate that is known to be this defect's, so these values are unchecked. Models of films' anneals and transistors' drift that were built on like calculations have missed their tests against measurements.", "cell": {"name": "cell 1", "atoms": "In18 Ga36 Zn18 O99", "side_Å": 12.86, "film's_density_g/cm³": 5.66, "defects_per_cm³": "5e+20"}, "search": "748 relaxations and 630 tried hops gave 487 minima and 298 saddles that were kept. Of those, 6 sites and 8 tops were converged at 540 eV and kept, which in r²SCAN at 300 °C have 99% of the defect's time and 94% of the resistance. The main ones are given.", "lowest_sites": [{"site": "O 72 (Ga2Zn)", "film's_change": {"furthest_move": "O by 0.61 Å", "move_over_0.5_Å": "1 O", "bonds_broken": "1 In–O"}, "over_the_lowest_eV": {"r²SCAN": 0.0, "HSE06": 0.0, "DD-PBE0": 0.0, "HISS": 0.0, "HSE06, relaxed": 0.0}, "share_of_the_defect's_time_in_r²SCAN": {"100 °C": "37%", "400 °C": "25%"}}, {"site": "O 72 (Ga2Zn)", "film's_change": {"furthest_move": "O by 0.68 Å", "move_over_0.5_Å": "1 O", "bonds_broken": "1 In–O and 1 Ga–O"}, "over_the_lowest_eV": {"r²SCAN": 0.01, "HSE06": 0.01, "DD-PBE0": 0.01, "HISS": 0.04, "HSE06, relaxed": 0.0}, "share_of_the_defect's_time_in_r²SCAN": {"100 °C": "48%", "400 °C": "33%"}, "notes": ["Converging it again in HSE06 moved an atom by 0.4 Å, to the same structure as another site, so the two count once in relaxed HSE06."]}], "lowest_way_across_in_r²SCAN": {"steps": 13, "sites": "O 130 (Ga3Zn), O 167 (InGa2Zn), O 150 (InGaZn), O 78 (GaZn3), O 95 (InGa2Zn), O 97 (Ga2Zn), O 130 (Ga3Zn)"}, "limiting_steps": [{"step": "one O shifts, by under 1.5 Å", "top": "a saddle", "sites": ["Ga3", "InGaZn"], "O_moves_Å": 0.87, "film's_change": {"furthest_move": "O by 0.87 Å", "move_over_0.5_Å": "1 O", "bonds_broken": "1 Ga–O", "bonds_made": "1 Ga–O and 1 Zn–O"}, "moving_O's_metals": "Ga at 1.95 Å (5 O), Zn at 1.99 Å (4 O), In at 2.21 Å (5 O)", "atoms_within_3.5_Å_of_the_moving_O_xyz": "O 0.00 0.00 0.00; Ga 1.04 -1.01 1.30; Zn -0.79 1.80 -0.30; In -1.14 -1.70 -0.84; Ga 1.74 -0.44 -1.60; O -0.12 -2.41 1.01; O 0.25 -1.24 -2.41; O 1.74 1.44 -1.56; Ga -1.45 0.25 2.33; O 0.32 0.00 2.78; O 2.24 -1.68 -0.26; O -1.83 1.79 1.45; Ga 2.19 2.22 0.11; O 0.60 3.17 0.43; O -3.07 -0.81 -0.93; O -0.97 2.45 -2.12; O 2.74 1.34 1.59", "imaginary_wavenumber_cm⁻¹": 100, "over_the_lowest_site_eV": {"r²SCAN": 1.66, "HSE06": 1.79, "DD-PBE0": 1.86, "HISS": 2.09, "HSE06, relaxed": 1.79}, "prefactor_from_r²SCAN's_lowest_site_THz": {"100 °C": 570.0, "200 °C": 430.0, "300 °C": 370.0, "400 °C": 340.0}, "share_of_the_network's_resistance_in_r²SCAN": {"100 °C": "55%", "400 °C": "30%"}}, {"step": "O moves into the vacancy", "top": "a saddle", "sites": ["InGa2", "InGa2Zn"], "O_moves_Å": 1.65, "film's_change": {"furthest_move": "O by 1.65 Å", "move_over_0.5_Å": "2 O, 3 Zn and 1 Ga", "bonds_broken": "4 Ga–O and 2 Zn–O", "bonds_made": "1 Ga–O and 3 Zn–O"}, "moving_O's_metals": "Ga at 1.80 Å (4 O), In at 2.07 Å (5 O), Zn at 2.44 Å (5 O)", "atoms_within_3.5_Å_of_the_moving_O_xyz": "O 0.00 0.00 0.00; Ga -1.11 -0.43 1.35; In 0.54 1.55 -1.26; Zn 2.04 -1.17 -0.64; O 1.23 -0.32 -2.23; Zn -0.35 -1.43 -2.29; O -1.31 -2.25 1.27; O -1.27 2.67 -0.48; O -2.76 0.47 1.11; O 1.60 -2.65 0.59; Ga -2.77 1.56 -0.33; O -1.03 0.71 3.00; O 1.63 -0.14 2.82; O 2.33 2.27 -0.55; Ga 0.84 1.51 3.04", "imaginary_wavenumber_cm⁻¹": 92, "over_the_lowest_site_eV": {"r²SCAN": 1.77, "HSE06": 1.91, "DD-PBE0": 1.98, "HISS": 2.15, "HSE06, relaxed": 1.91}, "prefactor_from_r²SCAN's_lowest_site_THz": {"100 °C": 1500.0, "200 °C": 1200.0, "300 °C": 1100.0, "400 °C": 1000.0}, "share_of_the_network's_resistance_in_r²SCAN": {"100 °C": "9%", "400 °C": "23%"}}, {"step": "the film rearranges about the defect", "top": "a saddle", "sites": ["Ga2Zn", "Ga3Zn"], "O_moves_Å": 1.05, "film's_change": {"furthest_move": "Ga by 1.08 Å", "move_over_0.5_Å": "2 Ga, 2 O and 2 Zn", "bonds_broken": "3 Ga–O and 2 Zn–O", "bonds_made": "2 Ga–O and 4 Zn–O"}, "moving_O's_metals": "Zn at 1.80 Å (4 O), Ga at 1.87 Å (5 O)", "atoms_within_3.5_Å_of_the_moving_O_xyz": "O 0.00 0.00 0.00; Zn 0.86 1.44 0.65; Ga -1.78 -0.47 -0.35; Ga 0.15 1.25 -2.13; O -1.23 -0.08 -2.22; O -1.02 -2.27 -0.60; O -2.36 -0.13 1.46; Ga 0.10 -2.75 0.74; O 1.93 0.94 -1.90; O -0.24 2.75 -0.98; In -0.25 -1.99 -2.63; O 0.06 2.78 1.83", "imaginary_wavenumber_cm⁻¹": 140, "over_the_lowest_site_eV": {"r²SCAN": 1.6, "HSE06": 1.57, "DD-PBE0": 1.56, "HISS": 1.48, "HSE06, relaxed": 1.57}, "prefactor_from_r²SCAN's_lowest_site_THz": {"100 °C": 21.0, "200 °C": 26.0, "300 °C": 29.0, "400 °C": 32.0}, "share_of_the_network's_resistance_in_r²SCAN": {"100 °C": "13%", "400 °C": "8%"}, "sets_the_barrier_in": ["r²SCAN", "HSE06", "DD-PBE0", "HISS", "HSE06, relaxed"]}], "long-range_barrier_eV": {"r²SCAN": 1.6, "HSE06": 1.57, "DD-PBE0": 1.56, "HISS": 1.48, "HSE06, relaxed": 1.57}, "its_range_across_methods": {"eV": 0.12, "percent_of_their_mean": 8}, "that_barrier_plus_the_lowest_site's_formation_energy_eV": {"r²SCAN": 3.82, "HSE06": 3.96, "DD-PBE0": 4.86, "HISS": 4.77, "HSE06, relaxed": 4.02}, "plainly_relaxed_vacancies_over_the_lowest_site_in_r²SCAN_eV": {"least": 0.0, "median": 1.63}, "level_(+2/0)_between_the_lowest_forms,_from_the_conduction_edge_eV": {"r²SCAN": 0.39, "HSE06": 0.16, "DD-PBE0": -0.27, "HISS": -0.14, "HSE06, relaxed": 0.12}, "diffusivity": {"100 °C": {"log10_of_D_in_cm²/s": {"r²SCAN": -22.1, "HSE06": -22.0, "DD-PBE0": -21.9, "HISS": -21.1, "HSE06, relaxed": -21.7}, "range_in_decades": 1.0, "log10_of_D_at_the_edge": {"r²SCAN": -22.1, "HSE06": -22.0, "DD-PBE0": -28.9, "HISS": -24.5, "HSE06, relaxed": -21.7}}, "200 °C": {"log10_of_D_in_cm²/s": {"r²SCAN": -17.4, "HSE06": -17.4, "DD-PBE0": -17.3, "HISS": -16.8, "HSE06, relaxed": -17.2}, "range_in_decades": 0.6, "log10_of_D_at_the_edge": {"r²SCAN": -17.4, "HSE06": -17.4, "DD-PBE0": -22.7, "HISS": -19.3, "HSE06, relaxed": -17.2}}, "300 °C": {"log10_of_D_in_cm²/s": {"r²SCAN": -14.4, "HSE06": -14.4, "DD-PBE0": -14.4, "HISS": -14.1, "HSE06, relaxed": -14.2}, "range_in_decades": 0.4, "log10_of_D_at_the_edge": {"r²SCAN": -14.4, "HSE06": -14.4, "HSE06, relaxed": -14.3}}, "400 °C": {"log10_of_D_in_cm²/s": {"r²SCAN": -12.3, "HSE06": -12.4, "DD-PBE0": -12.3, "HISS": -12.2, "HSE06, relaxed": -12.2}, "range_in_decades": 0.2, "log10_of_D_at_the_edge": {"r²SCAN": -12.3, "HSE06": -12.4, "DD-PBE0": -15.8, "HISS": -13.6, "HSE06, relaxed": -12.2}}}, "Arrhenius_fit_of_D": {"activation_energy_eV": {"r²SCAN": 1.63, "HSE06": 1.6, "DD-PBE0": 1.58, "HISS": 1.48, "HSE06, relaxed": 1.59}, "log10_of_D0_in_cm²/s": {"r²SCAN": -0.1, "HSE06": -0.3, "DD-PBE0": -0.5, "HISS": -1.1, "HSE06, relaxed": -0.3}}, "notes": ["The defect was undone at 39 minima of charge +2, and the film gained under 0.05 eV at each.", "At 540 eV, 1 of the search's low minima became the same structure as another, which is counted once."], "run_times": ["rough r²SCAN relaxations of a search, in our DFT code, 10 runs (171 atoms): 30 to 511 s each on 8 vCPUs (AMD EPYC).", "rough r²SCAN searches for saddles, from guesses or nudged elastic bands, with their descents, in our DFT code, 210 runs (170 atoms): 32 to 226 s each on one H200.", "rough r²SCAN relaxations of a search, in our DFT code, 164 runs (171 atoms): 8 to 53 s each on one H200.", "rough r²SCAN nudged elastic bands with twice the images, and their saddles and descents, in our DFT code, 3 runs (170 atoms): 23 to 57 s each on one H200.", "r²SCAN relaxation and single point, in our DFT code, 7 runs (170 atoms): 12 to 21 s each on one H200.", "single points in HSE06, DD-PBE0, HISS, with the search for lower states, in our DFT code, 15 runs (170 atoms): 37 to 55 s each on one H200.", "HSE06 relaxation and single point, in our DFT code, 7 runs (170 atoms): 20 to 30 s each on one H200.", "the whole cell's rough r²SCAN force constants, by finite differences, in our DFT code, 15 runs (170 atoms): 121 to 170 s each on one H200.", "r²SCAN saddle search and single point, in our DFT code, 8 runs (170 atoms): 14 to 19 s each on one H200.", "HSE06 saddle search and single point, in our DFT code, 8 runs (170 atoms): 26 to 39 s each on one H200.", "the molecule O₂ in each method, in our DFT code (2 atoms): 88 s on one H200."]}